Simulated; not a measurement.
{"material": "amorphous As₂₇Ge₉Te₆₄", "family": "chalcogenide glasses", "design": {"Ge": 9, "As": 27, "Sb": 0, "Si": 0, "Ga": 0, "chalcogens": {"Te": 100}}, "nominal_atomic_percent": {"As": 27, "Ge": 9, "Te": 64.0}, "method": "One small cell of this glass, which a learned potential quenched from the melt. r²SCAN-D3 in the DFT code relaxed the atoms without spin, in a cell whose volume the potential had set, and HSE06 was run on the result. A gap lies between a cell's highest filled and lowest empty levels at Γ. The gap without tail states leaves about four orbitals per hundred atoms out of each band. The formation energy is from the elements' crystals, with no correction. The quench is many orders of magnitude faster than any real melt's, and the glass has no hydrogen or pores, so a deposited film may be denser or lighter. This composition may crystallise or unmix when it is really melted. In tests r²SCAN-D3 lowered the potential's resting cells by 20 to 75 meV/atom, so the potential's structures are approximate.", "check_against_measurements": "None of these values has been checked against measurements.", "atoms_in_the_cell": {"As": 22, "Ge": 8, "Te": 52}, "shows_crystalline_order": false, "formation_energy_ev_per_atom": 0.092, "r2scan_gap_ev": 0.738, "r2scan_gap_without_tail_states_ev": 1.067, "hse06_gap_ev": 1.055, "hse06_gap_without_tail_states_ev": 1.431, "relaxation": {"converged": true, "steps": 23, "energy_change_ev": -3.288, "largest_force_left_ev_per_angstrom": 0.058}, "structure_from_the_learned_potential": {"cubic_cell_side_angstrom": 14.01, "positions_angstrom": {"As": [[12.568, 2.842, 10.818], [2.078, 12.651, 4.917], [11.09, 1.032, 11.681], [10.741, 3.975, 6.905], [10.363, 3.287, 3.448], [3.396, 3.985, 12.135], [8.104, 1.211, 0.483], [6.75, 3.282, 13.994], [7.085, 11.842, 7.594], [9.612, 11.872, 0.846], [7.713, 13.997, 12.344], [2.806, 8.971, 5.181], [10.69, 10.684, 9.553], [11.465, 10.872, 13.501], [0.775, 3.344, 7.284], [12.042, 4.549, 4.815], [3.031, 3.244, 1.771], [6.351, 1.094, 5.284], [0.843, 4.39, 2.045], [4.096, 0.2, 4.26], [0.399, 5.869, 10.211], [5.727, 8.258, 8.656]], "Ge": [[8.328, 4.947, 12.848], [10.404, 1.972, 13.921], [12.739, 12.066, 9.129], [13.837, 1.746, 8.966], [13.329, 11.397, 2.365], [2.951, 2.396, 4.09], [8.428, 5.662, 10.377], [12.611, 10.284, 5.963]], "Te": [[4.739, 5.78, 13.502], [4.734, 9.408, 1.292], [12.395, 9.199, 1.292], [10.939, 5.989, 9.606], [6.853, 3.916, 2.553], [1.887, 0.32, 9.695], [10.412, 9.583, 7.189], [3.031, 5.726, 10.167], [7.656, 8.184, 10.484], [0.461, 10.773, 7.7], [3.359, 9.489, 11.391], [7.028, 4.511, 8.444], [3.267, 2.518, 7.723], [3.863, 11.182, 6.154], [0.477, 2.102, 4.966], [10.702, 4.541, 13.81], [8.949, 12.633, 9.257], [0.08, 8.271, 11.314], [2.198, 6.525, 2.764], [0.005, 6.771, 7.691], [12.096, 0.215, 7.806], [0.262, 12.622, 11.184], [11.746, 1.462, 2.111], [12.992, 12.933, 0.267], [13.466, 8.198, 4.572], [11.371, 7.815, 11.68], [12.096, 12.34, 4.444], [2.691, 7.43, 7.386], [10.978, 6.936, 4.403], [1.883, 11.183, 2.756], [6.575, 11.285, 3.029], [6.943, 8.682, 6.312], [8.12, 13.37, 4.377], [8.971, 2.118, 10.63], [4.301, 4.032, 5.594], [4.077, 11.299, 13.329], [5.122, 0.241, 11.917], [5.919, 0.231, 7.726], [4.767, 13.821, 1.781], [7.993, 7.358, 13.896], [2.598, 7.61, 0.147], [0.192, 2.368, 12.804], [5.07, 7.704, 4.503], [7.864, 6.503, 2.536], [9.796, 1.836, 5.573], [0.447, 5.064, 13.539], [5.315, 10.768, 9.42], [8.982, 9.952, 2.563], [2.319, 0.916, 0.83], [5.493, 2.84, 10.924], [7.843, 11.376, 13.004], [8.615, 5.467, 6.341]]}}, "structure_relaxed_by_dft": {"cubic_cell_side_angstrom": 14.01, "positions_angstrom": {"As": [[12.726, 2.9, 10.788], [1.699, 12.227, 5.617], [11.184, 1.088, 11.542], [10.622, 4.081, 6.7], [10.372, 3.238, 3.232], [3.248, 4.135, 12.399], [8.252, 1.396, 0.365], [6.782, 3.334, 0.033], [6.898, 11.91, 7.836], [9.462, 12.053, 0.637], [8.024, 0.371, 12.133], [2.782, 8.667, 5.345], [10.652, 10.745, 9.418], [11.411, 11.039, 13.408], [0.547, 3.347, 6.991], [12.005, 4.5, 4.654], [3.134, 2.993, 1.898], [6.358, 0.847, 5.213], [0.916, 4.035, 2.203], [4.282, 13.851, 4.247], [0.279, 6.363, 10.66], [5.585, 8.496, 8.963]], "Ge": [[8.359, 4.995, 12.892], [10.585, 2.079, 13.806], [12.723, 12.107, 8.895], [13.875, 1.74, 8.829], [13.29, 11.502, 2.396], [3.121, 2.028, 4.183], [8.318, 5.876, 10.405], [12.337, 10.166, 5.683]], "Te": [[4.749, 5.861, 13.735], [5.669, 9.854, 0.172], [12.285, 9.339, 1.303], [10.855, 5.913, 9.822], [6.798, 3.928, 2.603], [1.967, 0.177, 9.209], [10.471, 9.275, 7.245], [2.877, 5.949, 10.485], [7.717, 8.431, 10.491], [0.338, 10.572, 7.351], [3.086, 9.063, 11.738], [7.089, 4.699, 8.348], [2.947, 3.007, 8.032], [3.891, 10.881, 6.165], [0.654, 1.63, 4.976], [10.803, 4.646, 13.697], [9.062, 12.825, 9.01], [0.136, 8.93, 11.365], [2.095, 6.246, 3.01], [13.849, 6.693, 8.063], [11.996, 0.309, 7.759], [0.331, 12.613, 10.885], [11.914, 1.49, 2.0], [13.157, 12.834, 0.169], [13.504, 8.254, 4.276], [11.346, 7.823, 11.759], [11.991, 12.451, 4.437], [2.508, 6.879, 7.262], [11.217, 6.773, 3.636], [1.746, 11.192, 3.184], [6.632, 11.259, 3.021], [6.701, 8.849, 6.546], [8.09, 12.941, 4.789], [9.039, 2.266, 10.582], [4.362, 3.682, 5.777], [3.379, 11.351, 13.422], [5.442, 0.502, 11.652], [5.74, 0.253, 7.753], [4.829, 13.73, 1.649], [8.069, 7.358, 0.104], [2.695, 7.553, 0.429], [0.491, 2.215, 12.552], [5.013, 7.343, 4.978], [8.148, 6.355, 2.696], [9.807, 1.914, 5.458], [0.677, 4.83, 13.658], [5.283, 11.031, 9.774], [9.119, 10.172, 2.405], [2.307, 0.689, 0.999], [5.345, 3.095, 10.719], [7.573, 11.421, 12.847], [8.682, 5.862, 6.38]]}}, "run_times": ["a learned potential's quench at 0.5 K/ps in LAMMPS, 4 melts to a run, 4 runs (400 atoms): 4,526 to 5,447 s each on 4 vCPUs (AMD EPYC, Intel Xeon).", "a learned potential's quench of 6 small cells in LAMMPS (81 atoms): 200 s on 4 vCPUs (AMD EPYC).", "r²SCAN-D3 relaxation, 6 runs (81 to 82 atoms): 174 to 308 s each on 16 vCPUs (AMD EPYC, Intel Xeon).", "r²SCAN-D3 single point, 6 runs (81 to 82 atoms): 12 to 28 s each on 16 vCPUs (AMD EPYC, Intel Xeon).", "HSE06 single point, 6 runs (81 to 82 atoms): 34 to 125 s each on 16 vCPUs (AMD EPYC, Intel Xeon)."]}